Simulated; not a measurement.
{"formula": "HfPt5Si", "space_group": "P4/mmm", "property": "Bader charges", "method": {"name": "r²SCAN, with Bader's analysis of the density", "program": "our DFT code", "known_error": "In our tests on over 100 crystals, our DFT code's and VASP's mean charges of an element differed by 0.01 e in the median, and by about 0.3 e at most, in perchlorates, where our DFT code's match a calculation with all the electrons."}, "notes": ["Sites are numbered by element in the order of the structure's list, and are given only where an element's atoms differ by 0.05 e or more.", "A Bader charge is not an oxidation state: in a salt it's usually smaller, and in an alloy it also counts how the atoms share the space.", "Our own script averages the atoms' charges, and gives any maximum of the density on a bond between two like atoms of a non-metal or metalloid to those atoms.", "Electrons between the atoms, as in an electride, count as an atom's unless the density has a maximum there.", "The values leave out spin–orbit coupling."], "values": {"mean_charges_e": {"Hf": 2.03, "Pt": -0.7, "Si": 1.47}, "charges_of_unlike_sites_e": {"Pt1": -0.65, "Pt2": -0.71}, "mean_basin_volumes_Å3": {"Hf": 11.3, "Pt": 18.3, "Si": 8.0}}, "structure": {"cell": {"a": 3.998, "c": 6.92}, "sites": [["Hf", "1a", 0, 0, 0], ["Pt", "1c", 0.5, 0.5, 0], ["Pt", "4i", 0, 0.5, 0.2896], ["Si", "1d", 0.5, 0.5, 0.5]], "relaxed_in": "r²SCAN", "starting_structure": "a guess, made by putting other elements into another crystal's structure, and relaxing or resizing it with learned potentials"}, "ground_state": {"method": "r²SCAN", "program": "our DFT code", "energy_above_hull_meV_per_atom": 0, "magnetic_order": "none"}, "run_times": {"this_property": ["Our DFT code, r²SCAN single point with Bader charges (7 atoms, 810 k-points): 28 s on 4 vCPUs (AMD EPYC)."]}}